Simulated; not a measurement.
{"series": "Selective deposition: Ru(EtCp)₂ [bis(ethylcyclopentadienyl)ruthenium] on a layer of each inhibitor on amorphous Al₂O₃ with 7.2 OH per nm²", "what_changes": "the inhibitor", "about": "These values are gathered from the members' own records, and the series may have further members that aren't given here. A pair of members is compared in the methods that have both. The methods disagree on it if two put it in opposite orders, each by more than any stated margin, and it's otherwise too close to tell if one is within that margin. Signs are counted likewise. A percentage is null where the mean size is within the margin. Agreement between methods doesn't show that they're right.", "quantities": [{"quantity": "the whole precursor's adsorption energy on the full layer, in eV", "methods_and_checks": ["Plane-wave PAW DFT on slabs in the DFT code. Learned potentials proposed the structures, r²SCAN+rVV10 converged them, and any other method is a single point on those. Energies have no zero-point terms. Each member has the fastest of its searched reactions, by transition-state theory at 250 °C and 10 Pa, so the sort can change along the series. A product can fall back until its by-product leaves, or until a further step uses it up, which is assumed to take a second. An H atom that splits off an arriving molecule on a metal is assumed not to return. The layer is one packing in a small periodic cell, on an ideal slab, and a missing molecule repeats in every cell. A real layer has a range of gaps, and boundaries and dirt, and can spread aside to make room. A co-reactant can also change it, as by hydrolysing a silane's remaining ligands. So these numbers don't say whether a real film grows. No barrier in a layer has been checked against a measurement. Forty cases on layers were searched again, from another seed and with twice the effort. In r²SCAN+rVV10, 76 bound states moved by 0.06 eV on average (5% of the binding), and three were lower by 0.2 to 0.9 eV. 126 reactions' tops moved by 0.15 eV (13% of their mean distance from the gas's level): 12 were lower by 0.2 to 1.3 eV, and 14 higher by 0.2 to 1.0. So the fastest rate at 250 °C moved over a hundredfold on 17 of 75 faces. Both searches share their potentials and their rules for sites, and can miss the same path. These are calculated steps on ideal slabs, and no forecast of whether or where a film grows, even where the methods agree. A rule that we built on such steps called 22 of 50 published cases of selective deposition rightly (44%), where always saying “no selectivity” gets 25."], "members": [{"member": "BuPO₃H₂ [butylphosphonic acid]", "r²SCAN+rVV10": -0.73, "rev-vdW-DF2": -0.67, "optB88-vdW": -0.99, "HSE06-D3(BJ)": -0.74, "ωB97M-V": -0.85}, {"member": "EtOH [ethanol]", "r²SCAN+rVV10": -0.76, "rev-vdW-DF2": -0.66, "optB88-vdW": -1.0, "HSE06-D3(BJ)": -0.74, "ωB97M-V": -0.9}, {"member": "SiMe₂(NMe₂)₂ [bis(dimethylamino)dimethylsilane]", "r²SCAN+rVV10": -0.71, "rev-vdW-DF2": -0.66, "optB88-vdW": -0.95, "HSE06-D3(BJ)": -0.77, "ωB97M-V": -0.81}, {"member": "SiMe₃(NMe₂) [(dimethylamino)trimethylsilane]", "r²SCAN+rVV10": -0.76, "rev-vdW-DF2": -0.71, "optB88-vdW": -1.05, "HSE06-D3(BJ)": -0.85, "ωB97M-V": -0.88}]}, {"quantity": "the energy of the fastest reaction's top on the full layer, from the reactants, in eV", "methods_and_checks": ["Plane-wave PAW DFT on slabs in the DFT code. Learned potentials proposed the structures, r²SCAN+rVV10 converged them, and any other method is a single point on those. Energies have no zero-point terms. Each member has the fastest of its searched reactions, by transition-state theory at 250 °C and 10 Pa, so the sort can change along the series. A product can fall back until its by-product leaves, or until a further step uses it up, which is assumed to take a second. An H atom that splits off an arriving molecule on a metal is assumed not to return. The layer is one packing in a small periodic cell, on an ideal slab, and a missing molecule repeats in every cell. A real layer has a range of gaps, and boundaries and dirt, and can spread aside to make room. A co-reactant can also change it, as by hydrolysing a silane's remaining ligands. So these numbers don't say whether a real film grows. No barrier in a layer has been checked against a measurement. Forty cases on layers were searched again, from another seed and with twice the effort. In r²SCAN+rVV10, 76 bound states moved by 0.06 eV on average (5% of the binding), and three were lower by 0.2 to 0.9 eV. 126 reactions' tops moved by 0.15 eV (13% of their mean distance from the gas's level): 12 were lower by 0.2 to 1.3 eV, and 14 higher by 0.2 to 1.0. So the fastest rate at 250 °C moved over a hundredfold on 17 of 75 faces. Both searches share their potentials and their rules for sites, and can miss the same path. These are calculated steps on ideal slabs, and no forecast of whether or where a film grows, even where the methods agree. A rule that we built on such steps called 22 of 50 published cases of selective deposition rightly (44%), where always saying “no selectivity” gets 25."], "members": [{"member": "BuPO₃H₂ [butylphosphonic acid]", "note": "[C₄H₉O₃P]H* + Ru(EtCp)₂ → [C₄H₉O₃P]Ru(EtCp)* + EtCpH, where the inhibitor's group is in square brackets. Somewhere on its path other bonds changed too, or an inhibitor was pushed up.", "r²SCAN+rVV10": 2.9, "rev-vdW-DF2": 2.86, "optB88-vdW": 2.37, "HSE06-D3(BJ)": 3.31, "ωB97M-V": 2.98}, {"member": "EtOH [ethanol]", "note": "O–H* + Ru(EtCp)₂ → O–Ru(EtCp)* + EtCpH. Its top is a constrained structure, and no saddle.", "rev-vdW-DF2": 3.87, "optB88-vdW": 3.39, "HSE06-D3(BJ)": 4.02, "ωB97M-V": 3.7}, {"member": "SiMe₂(NMe₂)₂ [bis(dimethylamino)dimethylsilane]", "note": "O–H* + Ru(EtCp)₂ → O–Ru(EtCp)* + EtCpH. Somewhere on its path other bonds changed too, or an inhibitor was pushed up.", "r²SCAN+rVV10": 2.73, "rev-vdW-DF2": 2.78, "optB88-vdW": 2.3, "HSE06-D3(BJ)": 2.98, "ωB97M-V": 2.91}, {"member": "SiMe₃(NMe₂) [(dimethylamino)trimethylsilane]", "note": "O–H* + Ru(EtCp)₂ → O–Ru(EtCp)* + EtCpH. Its top is a constrained structure, and no saddle. Somewhere on its path other bonds changed too, or an inhibitor was pushed up.", "r²SCAN+rVV10": 2.77, "rev-vdW-DF2": 2.94, "optB88-vdW": 2.43, "HSE06-D3(BJ)": 3.03, "ωB97M-V": 2.7}]}, {"quantity": "the whole precursor's adsorption energy on the layer with one molecule missing, in eV", "methods_and_checks": ["Plane-wave PAW DFT on slabs in the DFT code. Learned potentials proposed the structures, r²SCAN+rVV10 converged them, and any other method is a single point on those. Energies have no zero-point terms. Each member has the fastest of its searched reactions, by transition-state theory at 250 °C and 10 Pa, so the sort can change along the series. A product can fall back until its by-product leaves, or until a further step uses it up, which is assumed to take a second. An H atom that splits off an arriving molecule on a metal is assumed not to return. The layer is one packing in a small periodic cell, on an ideal slab, and a missing molecule repeats in every cell. A real layer has a range of gaps, and boundaries and dirt, and can spread aside to make room. A co-reactant can also change it, as by hydrolysing a silane's remaining ligands. So these numbers don't say whether a real film grows. No barrier in a layer has been checked against a measurement. Forty cases on layers were searched again, from another seed and with twice the effort. In r²SCAN+rVV10, 76 bound states moved by 0.06 eV on average (5% of the binding), and three were lower by 0.2 to 0.9 eV. 126 reactions' tops moved by 0.15 eV (13% of their mean distance from the gas's level): 12 were lower by 0.2 to 1.3 eV, and 14 higher by 0.2 to 1.0. So the fastest rate at 250 °C moved over a hundredfold on 17 of 75 faces. Both searches share their potentials and their rules for sites, and can miss the same path. These are calculated steps on ideal slabs, and no forecast of whether or where a film grows, even where the methods agree. A rule that we built on such steps called 22 of 50 published cases of selective deposition rightly (44%), where always saying “no selectivity” gets 25."], "members": [{"member": "BuPO₃H₂ [butylphosphonic acid]", "r²SCAN+rVV10": -0.85, "rev-vdW-DF2": -0.74, "optB88-vdW": -1.13, "HSE06-D3(BJ)": -0.81, "ωB97M-V": -1.03}, {"member": "EtOH [ethanol]", "r²SCAN+rVV10": -0.86, "rev-vdW-DF2": -0.79, "optB88-vdW": -1.14, "HSE06-D3(BJ)": -0.9, "ωB97M-V": -0.98}, {"member": "SiMe₂(NMe₂)₂ [bis(dimethylamino)dimethylsilane]", "r²SCAN+rVV10": -1.17, "rev-vdW-DF2": -1.06, "optB88-vdW": -1.44, "HSE06-D3(BJ)": -1.28, "ωB97M-V": -1.31}, {"member": "SiMe₃(NMe₂) [(dimethylamino)trimethylsilane]", "r²SCAN+rVV10": -0.92, "rev-vdW-DF2": -0.84, "optB88-vdW": -1.22, "HSE06-D3(BJ)": -1.05, "ωB97M-V": -1.07}]}, {"quantity": "the energy of the fastest reaction's top on the layer with one molecule missing, from the reactants, in eV", "methods_and_checks": ["Plane-wave PAW DFT on slabs in the DFT code. Learned potentials proposed the structures, r²SCAN+rVV10 converged them, and any other method is a single point on those. Energies have no zero-point terms. Each member has the fastest of its searched reactions, by transition-state theory at 250 °C and 10 Pa, so the sort can change along the series. A product can fall back until its by-product leaves, or until a further step uses it up, which is assumed to take a second. An H atom that splits off an arriving molecule on a metal is assumed not to return. The layer is one packing in a small periodic cell, on an ideal slab, and a missing molecule repeats in every cell. A real layer has a range of gaps, and boundaries and dirt, and can spread aside to make room. A co-reactant can also change it, as by hydrolysing a silane's remaining ligands. So these numbers don't say whether a real film grows. No barrier in a layer has been checked against a measurement. Forty cases on layers were searched again, from another seed and with twice the effort. In r²SCAN+rVV10, 76 bound states moved by 0.06 eV on average (5% of the binding), and three were lower by 0.2 to 0.9 eV. 126 reactions' tops moved by 0.15 eV (13% of their mean distance from the gas's level): 12 were lower by 0.2 to 1.3 eV, and 14 higher by 0.2 to 1.0. So the fastest rate at 250 °C moved over a hundredfold on 17 of 75 faces. Both searches share their potentials and their rules for sites, and can miss the same path. These are calculated steps on ideal slabs, and no forecast of whether or where a film grows, even where the methods agree. A rule that we built on such steps called 22 of 50 published cases of selective deposition rightly (44%), where always saying “no selectivity” gets 25."], "members": [{"member": "BuPO₃H₂ [butylphosphonic acid]", "note": "[C₄H₉O₃P]H* + Ru(EtCp)₂ → [C₄H₉O₃P]Ru(EtCp)* + EtCpH, where the inhibitor's group is in square brackets.", "r²SCAN+rVV10": 1.53, "rev-vdW-DF2": 1.59, "optB88-vdW": 1.13, "HSE06-D3(BJ)": 1.82, "ωB97M-V": 1.75}, {"member": "EtOH [ethanol]", "note": "O–H* + Ru(EtCp)₂ → O–Ru(EtCp)* + EtCpH. It rises to its products."}, {"member": "SiMe₂(NMe₂)₂ [bis(dimethylamino)dimethylsilane]", "note": "O–H* + Ru(EtCp)₂ → O–Ru(EtCp)* + EtCpH.", "r²SCAN+rVV10": 0.79, "rev-vdW-DF2": 0.86, "optB88-vdW": 0.39, "HSE06-D3(BJ)": 0.92, "ωB97M-V": 0.86}, {"member": "SiMe₃(NMe₂) [(dimethylamino)trimethylsilane]", "note": "O–H* + Ru(EtCp)₂ → O–Ru(EtCp)* + EtCpH. Somewhere on its path other bonds changed too, or an inhibitor was pushed up.", "r²SCAN+rVV10": 1.9, "rev-vdW-DF2": 2.03, "optB88-vdW": 1.54, "HSE06-D3(BJ)": 2.05, "ωB97M-V": 2.16}]}]}